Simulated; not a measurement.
{"material": "Fd-3m ScNi₂(100) on P4₁2₁2 TeO₂(100)", "family": "metals on semiconductors and insulators", "design": {"substrate": "TeO2", "film": "ScNi2", "fit": 1}, "method": "One abrupt interface between two stoichiometric slabs in vacuum, at 0 K, with the film strained to the substrate. Indices are on the axes of each space group's standard setting. Each crystal was relaxed beforehand in r²SCAN+rVV10 in VASP. The learned potential PET-MAD ranked its faces and endings, and with D3 chose the arrangement, and but for magnetic metals and some other magnets set the film's thinning and inner displacements and each slab's far face, which DFT holds as they are. r²SCAN+rVV10 in our DFT code (PAW, 480 eV, dipole correction) relaxed up to 6 Å on each side of the interface, and the same atoms of each slab alone, for up to three pairs of endings. The values are those of the pair with the highest work of separation less the cost of its two cuts, which is the potential's less what the bare slabs gain in DFT. Band edges are those of the unstrained bulk crystals in HSE06, plus any spin–orbit shift from r²SCAN in VASP, lined up by the atoms' potentials in each slab's middle, and followed to the interface along any field there.", "check_against_measurements": {"summary": "The barriers were compared with published measurements on 249 pairs, whatever face was measured and with a pair's two barriers related by its measured gap, and were 0.45 eV off for electrons and 0.53 for holes (root mean square), with the largest misses on wide gaps. Their differences between two substrates under one metal beat predicting none, though for electrons only narrowly without the gaps of over 5 eV, but those between two metals on one substrate didn't: they were 0.44 eV off against 0.38, though 70% of those measured at 0.2 eV or more had the right sign. The works were compared with those of 62 pairs, mostly from liquid drops on ceramics or glass and then raised by 28% (the median by which the solid metals' calculated surface energies exceed their liquids' measured surface tensions), and were 0.76 J/m² too high on average, most of all on nitrides, SiC and diamond, and their differences were worse than predicting none (1.04 against 0.54 J/m²). The dipole is unchecked. Where two metals' barriers were calculated to differ by 0.65 eV or more, the measured difference was typically a third of that, so a ranking of metals is the calculation's, and may not hold in real contacts. The 25 electron barriers that were calculated at 0.6 eV or less, with 1.5 eV or more for holes, were 0.5 eV too low on average. About a fifth of the library was added after this comparison: most of its magnets, ordered alloys and semimetals, every crystal of over 24 atoms, and those with Pr, Nd or a noble gas. Eleven electron barriers with those metals, seven of them Cr's, were then 0.77 eV off, or 0.43 without Cr on BN, which was 2.2 eV too low. Three more were stopped unfinished.", "properties": {"electron barrier": {"bar": "missed, with an error in a change of substrate of 0.63 eV, against a bar of 0.40 and 1.31 for predicting no change", "least_change_taken_as_resolved": "0.65 eV"}, "hole barrier": {"bar": "missed, with an error in a change of substrate of 0.80 eV, against a bar of 0.40 and 1.71 for predicting no change", "least_change_taken_as_resolved": "0.8 eV"}}, "failed": {"a barrier's change between two metals on one substrate": "an error of 0.44 eV, against a bar of 0.40 and 0.38 for predicting no change", "work of separation": "an error in a change of 1.04 J/m², against a bar of 0.45 and 0.54 for predicting no change"}}, "known_limit": "Against measurements of liquid metals on crystals with a gap, this method's works of separation did worse than predicting no change. They are those of ideal, clean faces, and can be many times the measured ones, above all on diamond, SiC and nitrides.", "warnings": ["Nothing tests how far the two crystals would react in time, or whether this interface could be grown. Other faces, endings or oxygen contents can give very different values."], "caution": "Some of these results are doubtful; see the notes after them.", "substrate": {"formula": "TeO2", "space_group": "P4_12_12", "lattice_lengths_A": [4.776, 4.776, 7.6], "face": "(100)", "cells_in_the_ending": 1, "outer_planes_before_relaxing": "Te, O at 0.5 Å, O₂ at 1.1 Å, O at 1.6 Å (the cut goes through a plane of Te₂, and leaves it partly filled, with Te)", "on_the_relaxed_bare_face": "each element's outermost atom lies at a depth of 0.0 Å for Te and 0.2 Å for O", "hse06_gap_eV": 4.13, "r2scan_rvv10_gap_without_spin_orbit_coupling_eV": 3.46, "spin_orbit_coupling_included": true, "bare_ionisation_energy_eV": 6.53, "bare_electron_affinity_eV": 2.41}, "film": {"formula": "ScNi2", "space_group": "Fd-3m", "lattice_lengths_A": [6.838, 6.838, 6.838], "face": "(100)", "cells_in_the_ending": 1, "outer_planes_before_relaxing": "Sc, Ni₂ at 0.9 Å, Sc at 1.7 Å, Ni₂ at 2.6 Å", "on_the_relaxed_bare_face": "each element's outermost atom lies at a depth of 0.0 Å for Sc and 0.8 Å for Ni", "note": "The lattice lengths are the unstrained crystal's, and the bare levels the strained film's.", "bare_work_function_eV": 3.42}, "fit": "3 cells of ScNi₂(100) on 2 of TeO₂(100), with [011] along [010], in 72.6 Å² and 159 atoms; the film is strained by +4.8% and −1.2% in the plane and −1.7% along its normal", "values": {"electron_barrier_eV": 2.25, "hole_barrier_eV": 1.87, "work_of_separation_J_per_m2": 4.07, "shortest_distance_across_A": 1.85, "interface_dipole_eV": -1.24}, "standard_errors": {}, "definitions": {"electron_barrier_eV": "The substrate's conduction edge less the Fermi level.", "hole_barrier_eV": "The Fermi level less the substrate's valence edge.", "work_of_separation_J_per_m2": "The energy to part the interface into two relaxed slabs, with the film still strained.", "shortest_distance_across_A": "The shortest distance between an atom of the substrate and one of the film.", "interface_dipole_eV": "How far joining raises the film's levels against the substrate's, from where a common vacuum level puts them."}, "search": ["the learned potential PET-MAD, with D3's dispersion, relaxed 32 placings of 3 pairs of endings, and has a work of separation of 4.23 J/m² for this one", "TeO₂ ends, before relaxing and in one cell of its face, in Te, O at 0.5 Å, O₂ at 1.1 Å, O at 1.6 Å (the cut goes through a plane of Te₂, and leaves it partly filled, with Te)", "ScNi₂ ends, before relaxing and in one cell of its face, in Sc, Ni₂ at 0.9 Å, Sc at 1.7 Å, Ni₂ at 2.6 Å"], "other_endings": ["in the same DFT with ScNi₂ ending in Ni, Sc at 0.9 Å, Ni₂ at 1.7 Å, Sc at 2.6 Å (the cut goes through a plane of Ni₂, and leaves it partly filled, with Ni), which ranks 0.32 J/m² behind: electron barrier 1.65 eV, hole barrier 2.47 eV, dipole −0.18 eV and work of separation 3.95 J/m², with a bare work function of 3.88 eV for ScNi₂ and Sc–O nearest across (its joined cell's furthest atom, of O, moved 2.62 Å; less sure, for a rearranged joined cell and the start of a reaction or of mixing)", "in the same DFT with ScNi₂ ending in Ni₂, Sc at 0.9 Å, Ni₂ at 1.7 Å, Sc at 2.6 Å, which ranks 1.16 J/m² behind: electron barrier 1.47 eV, hole barrier 2.65 eV, dipole +0.44 eV and work of separation 2.88 J/m², with a bare work function of 4.32 eV for ScNi₂ and Ni–O nearest across (its joined cell's furthest atom, of O, moved 3.13 Å; less sure, for a rearranged joined cell and the start of a reaction or of mixing)"], "bonding": "shortest distance across 1.85 Å (Sc–O, the film's atom first); contacts within 1.17 times their covalent radii and 0.7 Å of both atoms' shortest: Sc–O 12.4 per nm² at 1.85–2.21 Å, Ni–O 1.4 per nm² at 1.97 Å, Ni–Te 5.5 per nm² at 2.38–2.47 Å, Sc–Te 1.4 per nm² at 2.95 Å", "structure": {"cell_A": [[4.776, 0.0, 0.0], [0.0, 15.2, 0.0], [0.0, 0.0, 44.8]], "symbols": "Te O O O O Te Te O O O O Te Te O O O O Te Te O O O O Te Te O O O O Te Te O O O O Te Te O O O O Te Te O O O O Te Te O O O O Te Te O O O O Te Te O O O O Te Te O O O O Te Te O O O O Te Te O O O O Te Te O O O O Te Te O O O O Te Ni Ni Sc Ni Ni Sc Ni Ni Sc Ni Ni Sc Ni Ni Sc Ni Ni Sc Ni Ni Sc Ni Ni Sc Ni Ni Sc Ni Ni Sc Ni Ni Sc Ni Ni Sc Ni Ni Sc Ni Ni Sc Ni Ni Sc Ni Ni Sc Ni Ni Sc Ni Ni Sc Ni Ni Sc Ni Ni Sc Ni Ni Sc", "substrate_atoms": 96, "positions_from_the_learned_potential_A": [[4.68, 15.11, 6.82], [3.18, 6.4, 6.99], [1.65, 4.14, 7.79], [4.06, 1.51, 7.55], [0.88, 6.99, 8.37], [2.24, 5.55, 8.77], [2.48, 2.03, 9.02], [3.62, 3.41, 9.61], [0.72, 5.25, 10.21], [3.12, 0.58, 10.11], [1.24, 2.41, 10.67], [0.12, 3.82, 11.27], [4.64, 0.01, 11.44], [3.52, 6.19, 11.98], [1.73, 4.29, 12.53], [4.12, 1.41, 12.61], [1.16, 7.11, 13.11], [2.28, 5.7, 13.66], [2.5, 1.9, 13.88], [3.62, 3.31, 14.42], [0.66, 5.21, 14.92], [3.04, 0.49, 15.0], [1.23, 2.39, 15.5], [0.11, 3.8, 16.05], [4.67, 0.0, 16.26], [3.54, 6.19, 16.81], [1.73, 4.29, 17.31], [4.12, 1.41, 17.39], [1.16, 7.11, 17.89], [2.28, 5.7, 18.43], [2.5, 1.9, 18.65], [3.62, 3.31, 19.2], [0.66, 5.21, 19.7], [3.04, 0.49, 19.78], [1.22, 2.36, 20.29], [0.12, 3.79, 20.83], [4.76, 15.06, 21.14], [3.31, 6.15, 21.46], [1.7, 4.12, 22.22], [3.86, 1.08, 22.5], [0.85, 6.74, 23.0], [2.28, 5.57, 23.3], [3.63, 1.61, 24.33], [0.56, 1.32, 25.02], [1.58, 4.58, 24.94], [3.02, 0.07, 25.24], [2.67, 2.53, 27.18], [0.2, 6.97, 26.38], [4.68, 7.51, 6.82], [3.18, 14.0, 6.99], [1.65, 11.74, 7.79], [4.06, 9.11, 7.55], [0.88, 14.59, 8.37], [2.24, 13.15, 8.77], [2.48, 9.63, 9.02], [3.62, 11.01, 9.61], [0.72, 12.85, 10.21], [3.12, 8.18, 10.11], [1.24, 10.01, 10.67], [0.12, 11.42, 11.27], [4.64, 7.61, 11.44], [3.52, 13.79, 11.98], [1.73, 11.89, 12.53], [4.12, 9.01, 12.61], [1.16, 14.71, 13.11], [2.28, 13.3, 13.66], [2.5, 9.5, 13.88], [3.62, 10.91, 14.42], [0.66, 12.81, 14.92], [3.04, 8.09, 15.0], [1.23, 9.99, 15.5], [0.11, 11.4, 16.05], [4.67, 7.6, 16.26], [3.54, 13.79, 16.81], [1.73, 11.89, 17.31], [4.12, 9.01, 17.39], [1.16, 14.71, 17.89], [2.28, 13.3, 18.43], [2.5, 9.5, 18.65], [3.62, 10.91, 19.2], [0.66, 12.81, 19.7], [3.04, 8.09, 19.78], [1.25, 10.0, 20.27], [0.05, 11.39, 20.83], [4.52, 7.57, 21.18], [3.64, 13.57, 21.44], [1.45, 11.9, 22.22], [3.95, 8.92, 22.32], [1.3, 14.67, 22.5], [2.38, 13.17, 23.27], [2.2, 9.67, 23.51], [3.32, 11.16, 23.73], [1.0, 13.28, 24.72], [3.0, 8.57, 24.9], [1.1, 10.26, 25.11], [3.52, 12.11, 26.46], [1.82, 10.86, 37.98], [1.82, 13.22, 37.98], [4.21, 12.04, 37.46], [0.62, 14.57, 36.48], [3.01, 14.57, 36.48], [1.82, 12.04, 35.67], [4.21, 13.29, 34.85], [4.21, 10.78, 34.85], [1.82, 14.57, 34.06], [3.02, 12.04, 33.18], [0.63, 12.04, 33.18], [4.22, 14.58, 32.29], [1.82, 10.78, 31.52], [1.81, 13.29, 31.5], [4.18, 12.03, 30.67], [0.68, 14.62, 29.88], [3.06, 14.59, 29.93], [1.74, 12.14, 28.81], [4.27, 13.4, 28.33], [4.19, 10.75, 28.35], [1.11, 14.75, 25.86], [1.82, 5.79, 37.98], [1.82, 8.15, 37.98], [4.21, 6.98, 37.46], [0.62, 9.5, 36.48], [3.01, 9.5, 36.48], [1.82, 6.97, 35.67], [4.21, 8.22, 34.85], [4.21, 5.72, 34.85], [1.82, 9.5, 34.06], [3.02, 6.97, 33.18], [0.63, 6.97, 33.18], [4.21, 9.5, 32.28], [1.8, 5.71, 31.49], [1.81, 8.22, 31.53], [4.22, 6.95, 30.67], [0.64, 9.52, 29.9], [3.0, 9.47, 29.91], [1.87, 6.95, 28.86], [4.2, 8.24, 28.35], [4.16, 5.63, 28.25], [2.06, 9.36, 26.42], [1.82, 0.72, 37.98], [1.82, 3.09, 37.98], [4.21, 1.91, 37.46], [0.62, 4.44, 36.48], [3.01, 4.44, 36.48], [1.82, 1.9, 35.67], [4.21, 3.16, 34.85], [4.21, 0.65, 34.85], [1.82, 4.44, 34.06], [3.02, 1.9, 33.18], [0.63, 1.9, 33.18], [4.22, 4.43, 32.28], [1.84, 0.65, 31.55], [1.83, 3.15, 31.51], [4.21, 1.92, 30.66], [0.66, 4.34, 29.79], [3.02, 4.47, 29.88], [1.76, 1.8, 28.79], [4.12, 3.14, 28.25], [4.24, 0.67, 28.29], [1.77, 4.28, 26.79]], "relaxed_positions_A": [[4.68, 15.11, 6.82], [3.18, 6.4, 6.99], [1.65, 4.14, 7.79], [4.06, 1.51, 7.55], [0.88, 6.99, 8.37], [2.24, 5.55, 8.77], [2.48, 2.03, 9.02], [3.62, 3.41, 9.61], [0.72, 5.25, 10.21], [3.12, 0.58, 10.11], [1.24, 2.41, 10.67], [0.12, 3.82, 11.27], [4.64, 0.01, 11.44], [3.52, 6.19, 11.98], [1.73, 4.29, 12.53], [4.12, 1.41, 12.61], [1.16, 7.11, 13.11], [2.28, 5.7, 13.66], [2.5, 1.9, 13.88], [3.62, 3.31, 14.42], [0.66, 5.21, 14.92], [3.04, 0.49, 15.0], [1.23, 2.39, 15.5], [0.11, 3.8, 16.05], [4.67, 0.0, 16.26], [3.54, 6.19, 16.81], [1.73, 4.29, 17.31], [4.12, 1.41, 17.39], [1.16, 7.11, 17.89], [2.28, 5.7, 18.43], [2.5, 1.9, 18.65], [3.62, 3.31, 19.2], [0.66, 5.21, 19.7], [3.04, 0.49, 19.78], [1.19, 2.32, 20.27], [0.14, 3.78, 20.81], [4.76, 15.04, 21.04], [3.34, 6.17, 21.47], [1.8, 4.12, 22.1], [3.97, 1.23, 22.36], [0.88, 6.76, 22.9], [2.28, 5.57, 23.21], [3.43, 1.83, 24.04], [0.3, 1.79, 25.03], [1.37, 4.52, 24.72], [2.88, 0.29, 24.96], [2.4, 2.47, 27.06], [0.2, 6.82, 26.36], [4.68, 7.51, 6.82], [3.18, 14.0, 6.99], [1.65, 11.74, 7.79], [4.06, 9.11, 7.55], [0.88, 14.59, 8.37], [2.24, 13.15, 8.77], [2.48, 9.63, 9.02], [3.62, 11.01, 9.61], [0.72, 12.85, 10.21], [3.12, 8.18, 10.11], [1.24, 10.01, 10.67], [0.12, 11.42, 11.27], [4.64, 7.61, 11.44], [3.52, 13.79, 11.98], [1.73, 11.89, 12.53], [4.12, 9.01, 12.61], [1.16, 14.71, 13.11], [2.28, 13.3, 13.66], [2.5, 9.5, 13.88], [3.62, 10.91, 14.42], [0.66, 12.81, 14.92], [3.04, 8.09, 15.0], [1.23, 9.99, 15.5], [0.11, 11.4, 16.05], [4.67, 7.6, 16.26], [3.54, 13.79, 16.81], [1.73, 11.89, 17.31], [4.12, 9.01, 17.39], [1.16, 14.71, 17.89], [2.28, 13.3, 18.43], [2.5, 9.5, 18.65], [3.62, 10.91, 19.2], [0.66, 12.81, 19.7], [3.04, 8.09, 19.78], [1.27, 10.04, 20.32], [0.03, 11.38, 20.83], [4.56, 7.57, 21.12], [3.61, 13.66, 21.51], [1.34, 12.02, 22.29], [4.01, 8.96, 22.22], [1.27, 14.78, 22.54], [2.3, 13.27, 23.29], [2.28, 9.67, 23.44], [3.37, 11.16, 23.66], [0.95, 13.5, 24.81], [3.07, 8.43, 24.71], [1.24, 10.17, 25.12], [3.74, 11.92, 26.36], [1.72, 10.7, 37.97], [1.72, 13.06, 37.97], [4.11, 11.88, 37.44], [0.52, 14.41, 36.46], [2.91, 14.41, 36.46], [1.72, 11.87, 35.65], [4.11, 13.13, 34.83], [4.11, 10.62, 34.83], [1.72, 14.41, 34.04], [2.91, 11.87, 33.16], [0.52, 11.87, 33.16], [4.11, 14.39, 32.29], [1.72, 10.62, 31.48], [1.72, 13.13, 31.47], [4.1, 11.87, 30.61], [0.58, 14.45, 29.85], [2.96, 14.46, 29.88], [1.69, 12.01, 28.67], [4.14, 13.29, 28.27], [4.04, 10.56, 28.3], [1.01, 15.09, 25.75], [1.72, 5.63, 37.97], [1.72, 7.99, 37.97], [4.11, 6.81, 37.44], [0.52, 9.34, 36.46], [2.91, 9.34, 36.46], [1.72, 6.81, 35.65], [4.11, 8.06, 34.83], [4.11, 5.55, 34.83], [1.72, 9.34, 34.04], [2.91, 6.81, 33.16], [0.52, 6.81, 33.16], [4.09, 9.35, 32.29], [1.68, 5.53, 31.48], [1.7, 8.05, 31.5], [4.13, 6.81, 30.66], [0.47, 9.36, 29.9], [2.85, 9.29, 29.85], [1.8, 6.65, 28.83], [4.11, 8.05, 28.31], [4.21, 5.48, 28.25], [2.22, 9.11, 26.31], [1.72, 0.56, 37.97], [1.72, 2.92, 37.97], [4.11, 1.75, 37.44], [0.52, 4.27, 36.46], [2.91, 4.28, 36.46], [1.72, 1.74, 35.65], [4.11, 2.99, 34.83], [4.11, 0.49, 34.83], [1.72, 4.28, 34.04], [2.91, 1.74, 33.16], [0.52, 1.74, 33.16], [4.11, 4.29, 32.28], [1.72, 0.47, 31.53], [1.74, 2.99, 31.5], [4.09, 1.75, 30.66], [0.54, 4.12, 29.79], [2.96, 4.32, 29.89], [1.66, 1.72, 28.76], [3.93, 2.98, 28.2], [4.21, 0.53, 28.27], [0.94, 3.53, 26.23]], "largest_force_eV_per_A": 0.155}, "notes_on_the_results": {"warnings": ["TeO₂'s bare levels, and so the dipole, are those of its partly filled plane, and may be far from a real surface's. So may the line-up, where the crystals hardly bond.", "The joined cell has rearranged, moving an atom of Te in TeO₂ by 3.1 Å and an atom of Sc in ScNi₂ by 1.8 Å, and another search could end elsewhere.", "The crystals have begun to react or mix, and the values include that. These atoms have lost at least half of their shortest bonds to their own crystal, and are bonded to the other: 4 O of TeO₂ (from Te to Sc), 1 O of TeO₂ (from Te to Ni), 2 Te of TeO₂ (from O to Ni) and 3 Sc of ScNi₂ (from Ni to O)."]}, "run_times": ["structure search with the learned potential PET-MAD and D3 (159 atoms): 685 s on 16 vCPUs (AMD EPYC).", "r²SCAN+rVV10 potentials and edges of a bulk crystal in our DFT code (12 atoms): 5 s on 16 vCPUs (AMD EPYC).", "HSE06 band edges of a bulk crystal in our DFT code (12 atoms): 10 s on 16 vCPUs (AMD EPYC).", "r²SCAN+rVV10 relaxation of a slab in our DFT code, 7 runs (63 to 159 atoms): 72 to 2,374 s each on 16 vCPUs (AMD EPYC, Intel Xeon).", "r²SCAN+rVV10 single point of a slab in our DFT code, 7 runs (63 to 159 atoms): 33 to 860 s each on 16 vCPUs (AMD EPYC, Intel Xeon)."]}